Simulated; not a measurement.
{"series": "Paramagnetic pairs with Sc on a site of Mg in rock-salt MgO, at the charge -1", "what_changes": "its partner (a small v is a vacancy)", "about": "These values are gathered from the members' own records, and the series may have further members that aren't given here. A pair of members is compared in the methods that have both. The methods disagree on it if two put it in opposite orders, each by more than any stated margin, and it's otherwise too close to tell if one is within that margin. Signs are counted likewise. A percentage is null where the mean size is within the margin. Agreement between methods doesn't show that they're right.", "quantities": [{"quantity": "the principal hyperfine coupling of ²⁵Mg, for the shell and along the axis where it's largest in HSE06, in MHz", "methods_and_checks": ["These are calculated by DFT in VASP, in HSE06, a dielectric-dependent PBE0, r²SCAN and PBEsol, all at HSE06's static structure, with no spin–orbit coupling. Even in the hybrids, a small isotropic part can be off by tens of per cent or more for that reason, as each record's tests on radicals show. Each cell has one k-point. For the same spin density a coupling goes as 1/S. Against measured couplings, HSE06's median error in size was 7% for nuclei other than transition-metal guests' own, which passed our check, and 39% for those, which missed it: d³ and d⁵ ions were too small, and the d⁷ and d⁸ ions of Co, Ni and Cu too large."], "members": [{"member": "B_Mg, S = 1/2", "HSE06": -7.02, "DD-PBE0": -7.43, "r²SCAN": -6.07, "PBEsol": -5.08}, {"member": "Ga_Mg, S = 1/2", "HSE06": -2.1, "DD-PBE0": -1.8, "r²SCAN": -2.52, "PBEsol": -3.63}], "agreement": {"margin": 1.0, "all methods": {"on_each_member's_sign": {"agree": 2, "disagree": 0}, "on_each_pair's_order": {"agree": 1, "disagree": 0}}, "DD-PBE0 against HSE06": {"on_each_member's_sign": {"agree": 2, "disagree": 0}, "on_each_pair's_order": {"agree": 1, "disagree": 0}, "mean_difference": -0.055, "mean_absolute_difference_as_percent_of_the_mean_size": 7.8, "mean_absolute_difference_in_changes_between_members_as_percent_of_their_mean_size": 14.4}, "r²SCAN against HSE06": {"on_each_member's_sign": {"agree": 2, "disagree": 0}, "on_each_pair's_order": {"agree": 1, "disagree": 0}, "mean_difference": 0.265, "mean_absolute_difference_as_percent_of_the_mean_size": 15.0, "mean_absolute_difference_in_changes_between_members_as_percent_of_their_mean_size": 27.8}, "PBEsol against HSE06": {"on_each_member's_sign": {"agree": 2, "disagree": 0}, "on_each_pair's_order": {"agree": 1, "disagree": 0}, "mean_difference": 0.205, "mean_absolute_difference_as_percent_of_the_mean_size": 38.0, "mean_absolute_difference_in_changes_between_members_as_percent_of_their_mean_size": 70.5}}}, {"quantity": "the principal hyperfine coupling of ¹⁷O, for the shell and along the axis where it's largest in HSE06, in MHz", "methods_and_checks": ["These are calculated by DFT in VASP, in HSE06, a dielectric-dependent PBE0, r²SCAN and PBEsol, all at HSE06's static structure, with no spin–orbit coupling. Even in the hybrids, a small isotropic part can be off by tens of per cent or more for that reason, as each record's tests on radicals show. Each cell has one k-point. For the same spin density a coupling goes as 1/S. Against measured couplings, HSE06's median error in size was 7% for nuclei other than transition-metal guests' own, which passed our check, and 39% for those, which missed it: d³ and d⁵ ions were too small, and the d⁷ and d⁸ ions of Co, Ni and Cu too large."], "members": [{"member": "B_Mg, S = 1/2", "HSE06": -47.8, "DD-PBE0": -48.6, "r²SCAN": -50.2, "PBEsol": -48.2}, {"member": "Ga_Mg, S = 1/2", "HSE06": -27.2, "DD-PBE0": -24.1, "r²SCAN": -36.5, "PBEsol": -25.7}], "agreement": {"margin": 1.0, "all methods": {"on_each_member's_sign": {"agree": 2, "disagree": 0}, "on_each_pair's_order": {"agree": 1, "disagree": 0}}, "DD-PBE0 against HSE06": {"on_each_member's_sign": {"agree": 2, "disagree": 0}, "on_each_pair's_order": {"agree": 1, "disagree": 0}, "mean_difference": 1.15, "mean_absolute_difference_as_percent_of_the_mean_size": 5.2, "mean_absolute_difference_in_changes_between_members_as_percent_of_their_mean_size": 18.9}, "r²SCAN against HSE06": {"on_each_member's_sign": {"agree": 2, "disagree": 0}, "on_each_pair's_order": {"agree": 1, "disagree": 0}, "mean_difference": -5.85, "mean_absolute_difference_as_percent_of_the_mean_size": 15.6, "mean_absolute_difference_in_changes_between_members_as_percent_of_their_mean_size": 33.5}, "PBEsol against HSE06": {"on_each_member's_sign": {"agree": 2, "disagree": 0}, "on_each_pair's_order": {"agree": 1, "disagree": 0}, "mean_difference": 0.55, "mean_absolute_difference_as_percent_of_the_mean_size": 2.5, "mean_absolute_difference_in_changes_between_members_as_percent_of_their_mean_size": 9.2}}}]}